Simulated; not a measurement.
{"film": "amorphous In–Ga–Zn oxide (In:Ga:Zn = 1:2:1)", "defect": "an oxygen vacancy", "series": "Oxygen vacancies in amorphous In–Ga–Zn oxide (In:Ga:Zn = 1:2:1), from site to site", "method": "Plane-wave PAW DFT in our DFT code, at the one k-point (¼, ¼, ¼) and at the film's own fixed lattice. r²SCAN found the structures, with the middle of a smooth cutoff at 330 eV in the searches and then at 540 eV. HSE06, DD-PBE0 and HISS are single points at those structures, at 510 eV. DD-PBE0 has 1/ε∞ = 0.287 of exact exchange, by the film's calculated ε∞, and HISS is a double range-separated hybrid. An even number of electrons was relaxed without spin, and then tested for a lower magnetic state in r²SCAN, but in the hybrids only at saddles with a narrow gap. \"HSE06, relaxed\" is no single point, but has each structure converged again in HSE06. At each charge DFT relaxed starting structures about the site, and for a full shell that stayed there a learned potential proposed more. The lowest form at the site was taken, which needn't be the lowest in the cell. Where hops were searched, it then settled, step by step, into any lower minimum that it reaches with its electrons kept, either over less than 0.2 eV or, if that minimum is no hop away, by a way no higher than its lowest hop. Values are for the settled form unless they say otherwise. A vacancy lies at that O site of the perfect film which is left over when all O are matched to those by the least movement, so it can move while trapped electrons stay on some of the same metals. An ionised one often settles at another site, and its main level then includes that move. Annealing, which wasn't done, would let an ionised one find lower sites and the glass close up further about it, and so raise its levels. A hop moves an O or H by over 1.5 Å to another site, or changes what an H is bonded to. It keeps any trapped electrons at every minimum and saddle on its way, and in r²SCAN has a barrier back of at least 0.15 eV. Its barrier is r²SCAN's highest saddle over the start, with no zero-point energy or correction for images. Where it has several, those within 0.1 eV of that one were tested too, and some lower ones, as where its prefactor is large. Its rate adds the waiting time over any of them that lengthens the wait by a quarter or more in some method. An untested one may still be the slowest. A rate is along that one way, and counts no time in any minimum but the start. A hop's end may fall further. A single hop may be undone, so these aren't the activation energies of diffusion. Climbing-image nudged elastic bands (NEBs) ran towards the likeliest neighbouring minima. A saddle was sought at each hump, and any that converged was relaxed down both sides, until saddles, or NEBs with no hump, joined the two ends, or a few rounds had run. The lowest hops found are given, with each sort of end in turn. Rates are from harmonic transition-state theory with quantum modes and no thermal expansion, times Skodje and Truhlar's tunnelling factor for a parabolic barrier. A prefactor is one saddle's rate divided by exp(−barrier/kT), so it includes the zero-point energy, which the barrier leaves out. Every method's rate has r²SCAN's prefactor, in which any other mode within 15 cm⁻¹ of zero counts as 15. The modes are the whole cell's, at the lower cutoff. Structures and charges are r²SCAN's. In, Ga and Zn count as bonded to O within 2.65, 2.35 and 2.5 Å, and to H within 2.45, 2.2 and 2.25. A bond to O is broken or made if it passes that by 0.15 Å on both sides. Coordinates are in Å from the O, the vacant site, the H or the middle of two H.", "film's_making": "The film is modelled by 8 cubic, periodic and stoichiometric cells of 171 atoms, with no surface and no hydrogen of their own. A learned potential cooled each from a melt, at 10 K/ps from 1,900 to 700 K, at no pressure. r²SCAN relaxed the cells to zero pressure, though a cube keeps a shear stress of about 1 GPa, and aged them: it put a vacancy (neutral, and +2) or a proton at each O, or a hydride beside each metal atom, relaxed, undid that and relaxed again, and kept any form that was over 0.04 eV lower with no O–O or metal–metal bond. A wider search can still find lower ones. A sputtered or ALD film isn't made so, and its structure may differ.", "known_errors": "At 34 sites r²SCAN's search was repeated with twice the effort and another seed. Of their 50 lowest barriers, 37 stayed within 0.05 eV. The rest moved by a median of 24%, and three several-fold, mostly as the defect began in another form. At the full cutoff and with opposite finite differences, 12 hops' r²SCAN prefactors moved by 0.08 of a decade (root mean square; 20%), but the harmonic approximation itself wasn't tested. Converged again in cells eight times as large, in r²SCAN at the lower cutoff, 61 barriers moved by 0.10 eV (root mean square; 12% of their mean), and most where the defect rearranges the film widely. Nine more had saddles whose filled level lay over r²SCAN's conduction edge or within 0.3 eV of it, and at least four of those ionised. Even with their electrons kept at the defect, the nine fell by 25% on average (17% in HSE06 at those structures), and two by over 75%. At the same structures, 31 r²SCAN barriers differed in VASP by 0.05 eV (root mean square; 6%). Against the RPA at the same structures, 36 barriers of defects with H were on average 12% lower in r²SCAN, and 7 to 8% in HSE06 and DD-PBE0, while HISS's scattered by 12%. For 24 of bare vacancies, the root mean square difference was 5% in HSE06 and DD-PBE0, 10% in r²SCAN and 14% in HISS. ", "lab_check": "We found no measured barrier or rate that is known to be this defect's, so these values are unchecked. Models of films' anneals and transistors' drift that were built on like calculations have missed their tests against measurements.", "cell": {"atoms": "In18 Ga36 Zn18 O99", "side_Å": 12.93, "film's_density_g/cm³": 5.66}, "site": "cell 8, site 164 (Ga2Zn2), an O that was chosen at random, apart from its cell's others", "charges": [{"charge": "+2", "start": {"vacant_O_site_in_the_perfect_film,_which_isn't_the_chosen_one": {"its_metals_(and_how_many_O_each_has)": "Ga at 1.88 Å (5 O), Ga at 2.04 Å (5 O), Zn at 2.11 Å (5 O), In at 2.18 Å (6 O)", "Bader_charge_e": -1.32, "electron's_potential_energy_over_the_mean_at_O_eV": -0.08}}, "search": "25 relaxations at neighbouring places, 107 NEBs and 111 saddles", "hops": [{"hop": "the vacancy moves", "saddles_on_the_way": 9, "at_the_highest": "a rearrangement on the way", "film's_change": {"furthest_move": "O by 2.20 Å", "move_over_0.5_Å": "13 O, 2 In, 5 Ga and 3 Zn", "bonds_broken": "2 In–O, 6 Ga–O and 3 Zn–O", "bonds_made": "2 In–O, 7 Ga–O and 2 Zn–O"}, "saddle": {"its_unstable_mode_moves_most": "Zn", "moving_O's_metals": "Ga at 1.83 Å (4 O), Ga at 1.88 Å (4 O)", "atoms_within_3.5_Å_of_the_moving_O_xyz": "O 0.00 0.00 0.00; Ga -0.97 -1.41 0.64; Ga -0.80 0.56 -1.61; Zn 2.46 -0.41 1.13; Ga -1.19 2.34 0.91; O -2.55 -1.13 -0.32; O -1.61 2.13 -0.90; O -0.18 -2.89 -0.18; O 0.63 2.68 1.17; O 0.50 1.09 -2.76; O -1.53 -1.60 2.46; O -2.28 1.33 2.13", "imaginary_wavenumber_cm⁻¹": 56}, "end": {"metals_about_the_emptied_site": "Ga2Zn"}, "end_over_the_start_eV": {"r²SCAN": 0.37, "HSE06": 0.38, "DD-PBE0": 0.34, "HISS": 0.31, "HSE06, relaxed": 0.38}, "barrier_eV": {"r²SCAN": 1.35, "HSE06": 1.43, "DD-PBE0": 1.45, "HISS": 1.56, "HSE06, relaxed": 1.43}, "barrier's_range_across_methods": {"eV": 0.21, "percent_of_their_mean": 15}, "zero-point_change_eV": -0.03, "other_saddles_that_slow_it": [{"over_r²SCAN's_highest_eV": {"r²SCAN": -0.06, "HSE06": -0.02, "DD-PBE0": 0.01, "HISS": 0.1}, "imaginary_wavenumber_cm⁻¹": 80, "zero-point_change_eV": -0.08, "prefactor_THz": {"100 °C": 350.0, "250 °C": 250.0, "400 °C": 220.0}}], "rates": {"100 °C": {"prefactor_THz": 65.0, "log10_of_the_rate_per_second": {"r²SCAN": -4.4, "HSE06": -5.5, "DD-PBE0": -5.8, "HISS": -8.0, "HSE06, relaxed": -5.6}, "range_in_decades": 3.6}, "250 °C": {"prefactor_THz": 60.0, "log10_of_the_rate_per_second": {"r²SCAN": 0.8, "HSE06": 0.0, "DD-PBE0": -0.3, "HISS": -1.7, "HSE06, relaxed": -0.1}, "range_in_decades": 2.5}, "400 °C": {"prefactor_THz": 58.0, "log10_of_the_rate_per_second": {"r²SCAN": 3.6, "HSE06": 3.0, "DD-PBE0": 2.8, "HISS": 1.7, "HSE06, relaxed": 3.0}, "range_in_decades": 1.9}}, "notes": ["Its rates count the other saddle given too, while the barrier and the prefactor beside them are those of r²SCAN's highest alone. A height over it is from single points at both saddles, as the search left them, with spin tested only at a narrow gap. Relaxed HSE06 takes HSE06's."]}, {"hop": "the vacancy moves", "saddles_on_the_way": 4, "film's_change": {"furthest_move": "O by 3.21 Å", "move_over_0.5_Å": "10 O, 6 Ga, 1 In and 3 Zn", "bonds_broken": "3 In–O, 5 Ga–O and 3 Zn–O", "bonds_made": "3 In–O, 7 Ga–O and 2 Zn–O"}, "saddle": {"its_unstable_mode_moves_most": "O", "moving_O's_metals": "Ga at 1.91 Å (4 O), Zn at 1.96 Å (5 O), Ga at 2.00 Å (5 O)", "atoms_within_3.5_Å_of_the_moving_O_xyz": "O 0.00 0.00 0.00; Ga -1.74 -0.46 0.63; Zn 0.89 -0.71 -1.60; Ga 0.72 0.43 1.82; O -0.83 -0.71 2.25; Ga 1.10 2.30 -0.57; O 2.30 0.88 -1.22; O 1.04 2.21 1.27; O -0.45 2.38 -1.52; O 0.98 -2.53 -0.99; O -2.15 -1.87 -0.53; In 0.63 -2.82 1.01; O 2.51 -0.16 1.77; O -0.71 -0.48 -3.13; O -3.13 0.77 0.64; Ga -1.33 1.35 -2.74; Ga 3.40 0.15 0.16", "imaginary_wavenumber_cm⁻¹": 30}, "end": {"metals_about_the_emptied_site": "InGa2Zn"}, "end_over_the_start_eV": {"r²SCAN": -0.14, "HSE06": -0.05, "DD-PBE0": -0.03, "HISS": 0.15, "HSE06, relaxed": -0.05}, "barrier_eV": {"r²SCAN": 1.36, "HSE06": 1.5, "DD-PBE0": 1.56, "HISS": 1.85, "HSE06, relaxed": 1.49}, "barrier's_range_across_methods": {"eV": 0.49, "percent_of_their_mean": 32}, "zero-point_change_eV": -0.07, "rates": {"100 °C": {"prefactor_THz": 26.0, "log10_of_the_rate_per_second": {"r²SCAN": -5.0, "HSE06": -6.8, "DD-PBE0": -7.7, "HISS": -11.6, "HSE06, relaxed": -6.7}, "range_in_decades": 6.6}, "250 °C": {"prefactor_THz": 18.0, "log10_of_the_rate_per_second": {"r²SCAN": 0.1, "HSE06": -1.2, "DD-PBE0": -1.8, "HISS": -4.6, "HSE06, relaxed": -1.1}, "range_in_decades": 4.7}, "400 °C": {"prefactor_THz": 15.0, "log10_of_the_rate_per_second": {"r²SCAN": 3.0, "HSE06": 2.0, "DD-PBE0": 1.5, "HISS": -0.7, "HSE06, relaxed": 2.1}, "range_in_decades": 3.7}}}, {"hop": "the vacancy moves", "saddles_on_the_way": 5, "film's_change": {"furthest_move": "O by 3.22 Å", "move_over_0.5_Å": "8 O, 5 Ga, 1 In and 3 Zn", "bonds_broken": "2 In–O, 5 Ga–O and 4 Zn–O", "bonds_made": "3 In–O, 7 Ga–O and 3 Zn–O"}, "saddle": {"its_unstable_mode_moves_most": "O", "moving_O's_metals": "Ga at 1.83 Å (4 O), Zn at 2.04 Å (5 O), In at 2.26 Å (6 O)", "atoms_within_3.5_Å_of_the_moving_O_xyz": "O 0.00 0.00 0.00; Ga 1.13 1.43 -0.13; Zn -0.87 0.24 -1.83; In -1.46 -1.65 0.51; Ga -1.17 1.40 1.61; O 0.75 1.70 1.78; O 0.14 2.24 -1.56; O -2.48 0.16 1.16; O -1.53 -1.66 -1.68; O 0.29 -2.92 0.20; Zn 2.04 -2.26 0.83; O 1.82 0.36 -2.59; O -2.74 0.97 -1.64; O -1.45 3.01 0.71; Zn 1.59 0.42 3.02; O 2.81 1.97 -0.58; O 1.77 -1.46 2.62", "imaginary_wavenumber_cm⁻¹": 84}, "end": {"metals_about_the_emptied_site": "InGa2Zn"}, "end_over_the_start_eV": {"r²SCAN": 0.55, "HSE06": 0.61, "DD-PBE0": 0.61, "HISS": 0.69, "HSE06, relaxed": 0.6}, "barrier_eV": {"r²SCAN": 1.77, "HSE06": 1.89, "DD-PBE0": 1.9, "HISS": 2.0, "HSE06, relaxed": 1.89}, "barrier's_range_across_methods": {"eV": 0.22, "percent_of_their_mean": 12}, "zero-point_change_eV": -0.01, "rates": {"100 °C": {"prefactor_THz": 12.0, "log10_of_the_rate_per_second": {"r²SCAN": -10.9, "HSE06": -12.4, "DD-PBE0": -12.5, "HISS": -13.9, "HSE06, relaxed": -12.5}, "range_in_decades": 3.0}, "250 °C": {"prefactor_THz": 12.0, "log10_of_the_rate_per_second": {"r²SCAN": -4.0, "HSE06": -5.1, "DD-PBE0": -5.2, "HISS": -6.2, "HSE06, relaxed": -5.1}, "range_in_decades": 2.2}, "400 °C": {"prefactor_THz": 12.0, "log10_of_the_rate_per_second": {"r²SCAN": -0.2, "HSE06": -1.0, "DD-PBE0": -1.1, "HISS": -1.9, "HSE06, relaxed": -1.1}, "range_in_decades": 1.7}}}]}, {"charge": "0", "start": {"vacant_O_site_in_the_perfect_film": {"its_metals_(and_how_many_O_each_has)": "Zn at 1.95 Å (4 O), Ga at 1.95 Å (5 O), Ga at 2.02 Å (5 O), Zn at 2.03 Å (4 O)", "Bader_charge_e": -1.3, "electron's_potential_energy_over_the_mean_at_O_eV": -0.73}, "trapped_electrons": {"of_the_highest_filled_level": "Ga with 3 O has 15% (and gains 0.70 e), Zn with 3 O has 13% (and gains 0.31 e), Zn with 3 O has 12% (and gains 0.30 e)", "closest_of_those_metals": "Ga–Zn at 2.48 Å, against 3.26 in the perfect film"}}, "search": "15 relaxations at neighbouring places, 16 NEBs and 17 saddles", "ionising": "It can give electrons to the conduction band. In r²SCAN the lowest such way found has its top 0.39 eV over the start. That is only an upper bound, and has no rate, since the band lies well over its true edge at this k-point. That way is lower than any hop that was found at this charge, so in r²SCAN it would probably ionise first.", "hops": [{"hop": "the vacancy moves", "saddles_on_the_way": 3, "film's_change": {"furthest_move": "O by 3.33 Å", "move_over_0.5_Å": "8 O, 2 Ga, 1 In and 2 Zn", "bonds_broken": "2 In–O, 2 Ga–O and 3 Zn–O", "bonds_made": "4 In–O, 4 Ga–O and 6 Zn–O"}, "saddle": {"its_unstable_mode_moves_most": "O", "moving_O's_metals": "Ga at 1.89 Å (4 O), Ga at 1.96 Å (5 O), Zn at 1.96 Å (4 O)", "atoms_within_3.5_Å_of_the_moving_O_xyz": "O 0.00 0.00 0.00; Ga 1.08 1.38 -0.72; Ga -1.11 -0.27 -1.59; Zn -1.05 -0.64 1.53; O 0.25 0.87 -2.36; O 0.36 0.00 2.75; O 0.06 2.78 0.02; O -0.69 -2.58 1.18; Zn -1.44 2.25 1.23; O -0.49 -1.89 -2.25; In 2.22 0.34 1.97; O -2.78 -0.98 -0.93; Zn -0.35 -3.13 -0.76; O 2.73 -0.94 -1.73; Ga -3.48 0.23 0.30", "imaginary_wavenumber_cm⁻¹": 180}, "end": {"trapped_electrons": {"of_the_highest_filled_level": "Ga with 3 O has 20% (and gains 0.66 e), In with 4 O has 15% (and gains 0.50 e)", "closest_of_those_metals": "Ga–In at 2.62 Å, against 3.16 in the perfect film"}, "metals_about_the_emptied_site": "InGa2"}, "end_over_the_start_eV": {"r²SCAN": -1.48, "HSE06": -1.48, "DD-PBE0": -1.49, "HISS": -1.45, "HSE06, relaxed": -1.47}, "barrier_eV": {"r²SCAN": 1.66, "HSE06": 1.93, "DD-PBE0": 2.09, "HISS": 2.45, "HSE06, relaxed": 1.93}, "barrier's_range_across_methods": {"eV": 0.79, "percent_of_their_mean": 39}, "zero-point_change_eV": -0.1, "rates": {"100 °C": {"prefactor_THz": 4700.0, "log10_of_the_rate_per_second": {"HSE06": -10.5, "DD-PBE0": -12.5, "HISS": -17.5, "HSE06, relaxed": -10.4}, "range_in_decades": 7.0}, "250 °C": {"prefactor_THz": 3300.0, "log10_of_the_rate_per_second": {"HSE06": -3.1, "DD-PBE0": -4.6, "HISS": -8.1, "HSE06, relaxed": -3.1}, "range_in_decades": 5.0}, "400 °C": {"prefactor_THz": 2800.0, "log10_of_the_rate_per_second": {"HSE06": 1.0, "DD-PBE0": -0.2, "HISS": -2.9, "HSE06, relaxed": 1.0}, "range_in_decades": 3.9}}, "notes": ["At the saddle, in r²SCAN, the highest filled level lies over the conduction edge or within 0.3 eV of it, so in a larger cell the band may take its electrons.", "At the saddle, in DD-PBE0 and HISS, two electrons are unpaired, though the structure was found without spin.", "Its prefactor is unusually large, as the modes are much softer at the saddle. The harmonic rate may be too high, or another of its saddles may limit it."]}]}], "note_on_the_runs": "A run of rough relaxations has up to four, with the time of all and the steps of the longest.", "run_times": ["rough r²SCAN relaxations of a search, in our DFT code, 16 runs (170 atoms): 80 to 560 s each on 8 vCPUs (AMD EPYC).", "rough r²SCAN bands, with their saddles and descents, in our DFT code, 123 runs (170 atoms): 124 to 2,385 s each on 8 vCPUs (AMD EPYC, Intel Xeon).", "r²SCAN saddle search and single point, in our DFT code, 5 runs (170 atoms): 265 to 580 s each on 8 vCPUs (AMD EPYC, Intel Xeon).", "single points in HSE06, DD-PBE0, HISS, with the search for lower states, in our DFT code, 6 runs (170 atoms): 40 to 58 s each on one H100.", "HSE06 saddle search and single point, in our DFT code, 3 runs (170 atoms): 29 to 40 s each on one H100.", "r²SCAN relaxation and single point, in our DFT code, 4 runs (170 atoms): 210 to 639 s each on 8 vCPUs (AMD EPYC, Intel Xeon).", "HSE06 relaxation and single point, in our DFT code, 3 runs (170 atoms): 24 to 35 s each on one H100.", "the whole cell's rough r²SCAN force constants, by finite differences, in our DFT code, 5 runs (170 atoms): 177 to 227 s each on one H100.", "single points in HSE06, DD-PBE0, HISS, with the search for lower states, in our DFT code, 2 runs (170 atoms): 42 to 302 s each on one H200.", "HSE06 saddle search and single point, in our DFT code (170 atoms): 36 s on one H200.", "HSE06 relaxation and single point, in our DFT code (170 atoms): 29 s on one H200.", "the whole cell's rough r²SCAN force constants, by finite differences, in our DFT code, 2 runs (170 atoms): 190 to 200 s each on one H200.", "single points in r²SCAN, HSE06, DD-PBE0, HISS, with the search for lower states, in our DFT code, 2 runs (170 atoms): 45 to 98 s each on one H100."]}